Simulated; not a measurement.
{"series": "Reactions with CH3CH2OH in the gas: protolysis, by its H–CH3CH2O, at a precursor's F", "what_changes": "the precursor, which may be a fragment of one or the product of its earlier exchanges, and may never have been made", "about": "These values are gathered from the members' own records, and the series may have further members that aren't given here. A pair of members is compared in the methods that have both. The methods disagree on it if two put it in opposite orders, each by more than any stated margin, and it's otherwise too close to tell if one is within that margin. Signs are counted likewise. A percentage is null where the mean size is within the margin. Agreement between methods doesn't show that they're right.", "quantities": [{"quantity": "the reaction's enthalpy at 298 K, in kJ/mol", "methods_and_checks": ["Single points in def2-TZVPD in PySCF, on ωB97X-D3(BJ) structures (or in a few cases ωB97X-V's) that the learned potential OrbMol-v2 proposed, with harmonic thermal terms. Each is one reaction of free molecules in the gas, which was listed by rule, and the pair may react faster in another way. Against measurements on small molecules, ωB97M-V missed three of our five marks. Its reaction enthalpies are off by 7 kJ/mol on average (8%) in 27 cases with no transition metal, which passed, and by 20 (24%) in 14 with one, which missed. Its 16 rates of abstraction are off threefold on average, which passed. Its 12 other rates are off twentyfold, and their changes between like cases by 106%, which missed. The worst are its only two of transition metals: Ti(NMe2)4 with NH3 is ten million times too slow, for no known reason, and Fe(CO)4 with H2, which changes spin, 20,000 times too fast. Its 20 activation energies are off by 7 kJ/mol (42%), which missed. In that order CCSD(T), which lacks that Ti case, is off by 6%, 16%, elevenfold, eightfold and 21%. Four more cases have no calculated rate. Nearly all the rates are of silanes and germanes, and none is of Mo, W, Ru, Rh or Ir, nor of an exchange between centres, a silylation, an addition to an oxo or a transfer of O."], "members": [{"member": "AlF3 + CH3CH2OH → Al(CH3CH2O)F2 + HF", "note": "Its own record has doubts.", "ωB97M-V": 39.6, "PW6B95-D3(BJ)": 39.2, "PBE0-D3(BJ)": 38.4, "r²SCAN-D4": 41.2}, {"member": "GaF3 + CH3CH2OH → Ga(CH3CH2O)F2 + HF", "note": "Its own record has doubts.", "ωB97M-V": 15.1, "PW6B95-D3(BJ)": 14.9, "PBE0-D3(BJ)": 13.9, "r²SCAN-D4": 14.8}, {"member": "HfF4 + CH3CH2OH → Hf(CH3CH2O)F3 + HF", "ωB97M-V": 28.5, "PW6B95-D3(BJ)": 25.8, "PBE0-D3(BJ)": 26.7, "r²SCAN-D4": 32.5}, {"member": "InF3 + CH3CH2OH → In(CH3CH2O)F2 + HF", "note": "Its own record has doubts.", "ωB97M-V": 18.0, "PW6B95-D3(BJ)": 16.1, "PBE0-D3(BJ)": 15.2, "r²SCAN-D4": 16.0}, {"member": "IrF6 + CH3CH2OH → Ir(CH3CH2O)F5 + HF (IrF6 as a quartet) (Ir(CH3CH2O)F5 as a quartet)", "note": "Its own record has doubts.", "ωB97M-V": -67.5, "PW6B95-D3(BJ)": -74.3, "PBE0-D3(BJ)": -70.3, "r²SCAN-D4": -64.3}, {"member": "MoF6 + CH3CH2OH → Mo(CH3CH2O)F5 + HF", "ωB97M-V": -34.7, "PW6B95-D3(BJ)": -43.0, "PBE0-D3(BJ)": -40.4, "r²SCAN-D4": -33.0}, {"member": "NbF5 + CH3CH2OH → Nb(CH3CH2O)F4 + HF", "note": "Its own record has doubts.", "ωB97M-V": 0.6, "PW6B95-D3(BJ)": -2.7, "PBE0-D3(BJ)": -1.4, "r²SCAN-D4": 4.4}, {"member": "PtF6 + CH3CH2OH → Pt(CH3CH2O)F5 + HF (PtF6 as a triplet) (Pt(CH3CH2O)F5 as a triplet)", "note": "Its own record has doubts.", "ωB97M-V": -172.3, "PW6B95-D3(BJ)": -162.0, "PBE0-D3(BJ)": -154.6, "r²SCAN-D4": -132.0}, {"member": "RhF6 + CH3CH2OH → Rh(CH3CH2O)F5 + HF (RhF6 as a quartet)", "note": "Its own record has doubts.", "ωB97M-V": -151.7, "PW6B95-D3(BJ)": -136.3, "PBE0-D3(BJ)": -122.4, "r²SCAN-D4": -74.0}, {"member": "RuF5 + CH3CH2OH → Ru(CH3CH2O)F4 + HF (RuF5 as a quartet) (Ru(CH3CH2O)F4 as a quartet)", "note": "Its own record has doubts.", "ωB97M-V": -75.4, "PW6B95-D3(BJ)": -80.7, "PBE0-D3(BJ)": -78.4, "r²SCAN-D4": -73.8}, {"member": "SiF4 + CH3CH2OH → SiF3OCH2CH3 + HF", "ωB97M-V": 24.1, "PW6B95-D3(BJ)": 24.7, "PBE0-D3(BJ)": 23.7, "r²SCAN-D4": 27.8}, {"member": "TaF5 + CH3CH2OH → Ta(CH3CH2O)F4 + HF", "note": "Its own record has doubts.", "ωB97M-V": 5.2, "PW6B95-D3(BJ)": 1.1, "PBE0-D3(BJ)": 3.0, "r²SCAN-D4": 10.0}, {"member": "TiF4 + CH3CH2OH → Ti(CH3CH2O)F3 + HF", "ωB97M-V": 19.8, "PW6B95-D3(BJ)": 15.3, "PBE0-D3(BJ)": 16.4, "r²SCAN-D4": 21.0}, {"member": "WF6 + CH3CH2OH → W(CH3CH2O)F5 + HF", "ωB97M-V": -19.1, "PW6B95-D3(BJ)": -26.4, "PBE0-D3(BJ)": -24.5, "r²SCAN-D4": -17.5}, {"member": "WOF4 + CH3CH2OH → WO(CH3CH2O)F3 + HF", "note": "Its own record has doubts.", "ωB97M-V": 1.2, "PW6B95-D3(BJ)": -3.9, "PBE0-D3(BJ)": -3.2, "r²SCAN-D4": 0.8}], "agreement": {"margin": 4.0, "all methods": {"on_each_member's_sign": {"agree": 12, "disagree": 0, "too_close_to_tell": 3}, "on_each_pair's_order": {"agree": 97, "disagree": 0, "too_close_to_tell": 8}}, "PW6B95-D3(BJ) against ωB97M-V": {"on_each_member's_sign": {"agree": 12, "disagree": 0, "too_close_to_tell": 3}, "on_each_pair's_order": {"agree": 98, "disagree": 0, "too_close_to_tell": 7}, "mean_difference": -1.57, "mean_absolute_difference_as_percent_of_the_mean_size": 11.3, "mean_absolute_difference_in_changes_between_members_as_percent_of_their_mean_size": 9.6}, "PBE0-D3(BJ) against ωB97M-V": {"on_each_member's_sign": {"agree": 12, "disagree": 0, "too_close_to_tell": 3}, "on_each_pair's_order": {"agree": 99, "disagree": 0, "too_close_to_tell": 6}, "mean_difference": 0.713, "mean_absolute_difference_as_percent_of_the_mean_size": 12.4, "mean_absolute_difference_in_changes_between_members_as_percent_of_their_mean_size": 11.5}, "r²SCAN-D4 against ωB97M-V": {"on_each_member's_sign": {"agree": 13, "disagree": 0, "too_close_to_tell": 2}, "on_each_pair's_order": {"agree": 100, "disagree": 0, "too_close_to_tell": 5}, "mean_difference": 9.5, "mean_absolute_difference_as_percent_of_the_mean_size": 22.0, "mean_absolute_difference_in_changes_between_members_as_percent_of_their_mean_size": 23.4}}}, {"quantity": "the enthalpy of the fastest path's highest saddle over the free reactants at 298 K, in kJ/mol", "methods_and_checks": ["Single points in def2-TZVPD in PySCF, on ωB97X-D3(BJ) structures (or in a few cases ωB97X-V's) that the learned potential OrbMol-v2 proposed, with harmonic thermal terms. Each is one reaction of free molecules in the gas, which was listed by rule, and the pair may react faster in another way. Against measurements on small molecules, ωB97M-V missed three of our five marks. Its reaction enthalpies are off by 7 kJ/mol on average (8%) in 27 cases with no transition metal, which passed, and by 20 (24%) in 14 with one, which missed. Its 16 rates of abstraction are off threefold on average, which passed. Its 12 other rates are off twentyfold, and their changes between like cases by 106%, which missed. The worst are its only two of transition metals: Ti(NMe2)4 with NH3 is ten million times too slow, for no known reason, and Fe(CO)4 with H2, which changes spin, 20,000 times too fast. Its 20 activation energies are off by 7 kJ/mol (42%), which missed. In that order CCSD(T), which lacks that Ti case, is off by 6%, 16%, elevenfold, eightfold and 21%. Four more cases have no calculated rate. Nearly all the rates are of silanes and germanes, and none is of Mo, W, Ru, Rh or Ir, nor of an exchange between centres, a silylation, an addition to an oxo or a transfer of O."], "members": [{"member": "IrF6 + CH3CH2OH → Ir(CH3CH2O)F5 + HF (IrF6 as a quartet) (Ir(CH3CH2O)F5 as a quartet)", "note": "Its own record has doubts.", "ωB97M-V": 66.2, "PW6B95-D3(BJ)": 78.7, "PBE0-D3(BJ)": 95.5, "r²SCAN-D4": 119.5}, {"member": "MoF6 + CH3CH2OH → Mo(CH3CH2O)F5 + HF", "ωB97M-V": 37.1, "PW6B95-D3(BJ)": 35.4, "PBE0-D3(BJ)": 36.8, "r²SCAN-D4": 24.8}, {"member": "NbF5 + CH3CH2OH → Nb(CH3CH2O)F4 + HF", "note": "Its own record has doubts.", "ωB97M-V": -8.6, "PW6B95-D3(BJ)": -4.7, "PBE0-D3(BJ)": -7.6, "r²SCAN-D4": -16.2}, {"member": "PtF6 + CH3CH2OH → Pt(CH3CH2O)F5 + HF (PtF6 as a triplet) (Pt(CH3CH2O)F5 as a triplet)", "note": "Its own record has doubts.", "ωB97M-V": -64.4, "PW6B95-D3(BJ)": -48.2, "PBE0-D3(BJ)": -32.0, "r²SCAN-D4": -5.5}, {"member": "RhF6 + CH3CH2OH → Rh(CH3CH2O)F5 + HF (RhF6 as a quartet)", "note": "Its own record has doubts.", "ωB97M-V": -66.1, "PW6B95-D3(BJ)": -47.5, "PBE0-D3(BJ)": -29.1, "r²SCAN-D4": 26.8}, {"member": "RuF5 + CH3CH2OH → Ru(CH3CH2O)F4 + HF (RuF5 as a quartet) (Ru(CH3CH2O)F4 as a quartet)", "note": "Its own record has doubts.", "ωB97M-V": -92.5, "PW6B95-D3(BJ)": -89.5, "PBE0-D3(BJ)": -92.0, "r²SCAN-D4": -104.9}, {"member": "SiF4 + CH3CH2OH → SiF3OCH2CH3 + HF", "ωB97M-V": 67.9, "PW6B95-D3(BJ)": 69.2, "PBE0-D3(BJ)": 66.2, "r²SCAN-D4": 60.4}, {"member": "TaF5 + CH3CH2OH → Ta(CH3CH2O)F4 + HF", "note": "Its own record has doubts.", "ωB97M-V": -16.7, "PW6B95-D3(BJ)": -12.2, "PBE0-D3(BJ)": -14.0, "r²SCAN-D4": -21.0}, {"member": "TiF4 + CH3CH2OH → Ti(CH3CH2O)F3 + HF", "ωB97M-V": 14.8, "PW6B95-D3(BJ)": 16.6, "PBE0-D3(BJ)": 12.0, "r²SCAN-D4": 3.3}, {"member": "WF6 + CH3CH2OH → W(CH3CH2O)F5 + HF", "ωB97M-V": 50.0, "PW6B95-D3(BJ)": 48.3, "PBE0-D3(BJ)": 49.1, "r²SCAN-D4": 38.9}, {"member": "WOF4 + CH3CH2OH → WO(CH3CH2O)F3 + HF", "note": "Its own record has doubts.", "ωB97M-V": -7.5, "PW6B95-D3(BJ)": -3.5, "PBE0-D3(BJ)": -7.6, "r²SCAN-D4": -14.1}], "agreement": {"margin": 4.0, "all methods": {"on_each_member's_sign": {"agree": 8, "disagree": 1, "too_close_to_tell": 2}, "on_each_pair's_order": {"agree": 44, "disagree": 7, "too_close_to_tell": 4}}, "PW6B95-D3(BJ) against ωB97M-V": {"on_each_member's_sign": {"agree": 10, "disagree": 0, "too_close_to_tell": 1}, "on_each_pair's_order": {"agree": 52, "disagree": 0, "too_close_to_tell": 3}, "mean_difference": 5.67, "mean_absolute_difference_as_percent_of_the_mean_size": 14.1, "mean_absolute_difference_in_changes_between_members_as_percent_of_their_mean_size": 11.8}, "PBE0-D3(BJ) against ωB97M-V": {"on_each_member's_sign": {"agree": 11, "disagree": 0}, "on_each_pair's_order": {"agree": 52, "disagree": 0, "too_close_to_tell": 3}, "mean_difference": 8.83, "mean_absolute_difference_as_percent_of_the_mean_size": 22.1, "mean_absolute_difference_in_changes_between_members_as_percent_of_their_mean_size": 24.0}, "r²SCAN-D4 against ωB97M-V": {"on_each_member's_sign": {"agree": 9, "disagree": 1, "too_close_to_tell": 1}, "on_each_pair's_order": {"agree": 44, "disagree": 7, "too_close_to_tell": 4}, "mean_difference": 12.0, "mean_absolute_difference_as_percent_of_the_mean_size": 56.6, "mean_absolute_difference_in_changes_between_members_as_percent_of_their_mean_size": 56.5}}}]}